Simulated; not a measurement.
{"formula": "FrPH", "space_group": "P1", "property": "effective masses", "method": {"name": "r²SCAN+rVV10 without spin–orbit coupling or phonons, as the bare bands' conductivity masses, averaged over each edge's carriers at 300 K", "program": "The DFT code and BoltzTraP2 26.3.1"}, "notes": ["A carrier's mass is the harmonic mean over directions.", "The distance to the next band is the least at one k-point, among the states within 0.1 eV of the edge.", "Spin–orbit coupling on its heavy atoms can change the masses markedly.", "Coordinates of k are in the reciprocal axes of the conventional cell.", "The remaining notes are on the crystal's structure and ground state.", "Nearly all the compounds of Fr from which the hull is built are copies of like elements' compounds, so a missing competing phase is likelier than usual.", "The gap in r²SCAN+rVV10 is typically 20 to 30% too narrow, by our tests."], "caution": "Some of these results are doubtful; see the notes after them.", "structure": {"cell": {"a": 5.513, "b": 6.369, "c": 6.73, "alpha": 87.46, "beta": 65.24, "gamma": 67.85}, "sites": [["Fr", "1a", 0, 0, 0], ["Fr", "1a", 0.0624, 0.4588, 0.4718], ["P", "1a", 0.3965, 0.3753, 0.8514], ["P", "1a", 0.687, 0.0643, 0.6173], ["H", "1a", 0.4135, 0.5522, 0.71], ["H", "1a", 0.5027, 0.0117, 0.5408]], "relaxed_in": "r²SCAN+rVV10", "starting_structure": "a guess, made by putting other elements into another crystal's structure, with its cell estimated from like compounds, by learned potentials and a fit to DFT's volumes"}, "values": {"electron_mass_mₑ": 0.48, "electron_masses_by_direction_mₑ": {"at 4° from a": 0.39, "at 12° from [01−1]": 0.45, "at 12° from [1−1−1]": 0.66}, "electron_density_of_states_mass_mₑ": 0.75, "effective_density_of_conduction_states_at_300_K_per_cm3": 1.6e+19, "conduction_bottom_at": "near k = (0, 0.19, 0.14)", "distance_to_the_next_conduction_band_eV": 1.06, "hole_mass_mₑ": 4.0, "hole_masses_by_direction_mₑ": {"at 11° from b": 1.8, "at 21° from [1−11]": 7.6, "at 20° from the normal to the ab plane": 18}, "hole_density_of_states_mass_mₑ": 7.4, "effective_density_of_valence_states_at_300_K_per_cm3": 5e+20, "valence_top_at": "zone-boundary point k = (0, 0.5, −0.5)", "distance_to_the_next_valence_band_eV": 0.13}, "ground_state": {"method": "r²SCAN+rVV10", "program": "dft", "energy_above_hull_meV_per_atom": 4, "magnetic_order": "none"}, "notes_on_the_results": {"on_the_method": {"known_error": "We have no test on bands as narrow as its holes', whose masses depend strongly on the functional, and whose real carriers often hop as small polarons, while in our tests the electrons' masses of 12 semiconductors were 8% off HSE06's."}}, "run_times": {"this_property": ["r²SCAN+rVV10 single point with band energies, 5 runs (6 atoms, 48 k-points): from 17 s (bands at 146 k-points) to 30 s (bands at 287 k-points) on 16 vCPUs, summing to 1.8 min.", "BoltzTraP2, band interpolation and Boltzmann transport (6 atoms, 3 bands, 644 irreducible k-points): 14 s on 4 vCPUs (AMD EPYC).", "Together these used 29 vCPU-minutes."]}}